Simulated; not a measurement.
{"series": "Wet etching by F⁻, with 3 further water molecules: B–OSi(OH)₃, with OH or F on the centre", "what_changes": "the number of F groups on the centre", "about": "These values are gathered from the members' own records, and the series may have further members that aren't given here. A pair of members is compared in the methods that have both. The methods disagree on it if two put it in opposite orders, each by more than any stated margin, and it's otherwise too close to tell if one is within that margin. Signs are counted likewise. A percentage is null where the mean size is within the margin. Agreement between methods doesn't show that they're right.", "quantities": [{"quantity": "the free-energy barrier at 25 °C, in kJ/mol, as the largest rise from the separate reactants, their complex or an intermediate", "methods_and_checks": ["Each cluster is a free molecule, whose name gives the bond that breaks after a dash, or as atoms 1 and 2 of its SMILES, and one step's rate isn't a film's etch rate. The functionals' values are def2-TZVPD single points by PySCF 2.15.1, in SMD water unless another continuum is named, on B3LYP-D4's structures, which a learned potential proposed, and with B3LYP-D4's vibrations. Any CCSD(T) is Psi4 1.11's DLPNO, with MP2's correction to the basis limit and ωB97M-V's solvation. The separate reactants are the cluster alone, and the etchant with its waters, each at 1 mol/L but for water, which is pure. Every method's barrier is along the path whose top is the lowest found by ωB97M-V, though it may start from a minimum beside that path, and every method's highest free energy is on that same path, which needn't be the lowest by the other methods. These calculations missed their check against measurements. ωB97M-V's barriers are 13 kJ/mol (17%) off on average for molecules in water, and order 49 of 53 clearly different pairs rightly, but its differences are about as far off as the measured ones are large. Against films' etch rates it's 27 kJ/mol (30%) off for Si, Ge and their compounds, and 44 (54%) too low for metals' oxides. It orders only 24 of 35 clear pairs of films rightly, and wrongly makes nitride faster than silica in dilute HF, and Ge slower than Si in H₂O₂."], "members": [{"member": "B(OH)₂–OSi(OH)₃", "note": "Associative.", "ωB97M-V": 63.6, "PBE0-D3(BJ)": 65.1, "r²SCAN-D4": 58.5, "LC-ωPBE-D3(BJ)": 74.7, "CCSD(T)": 68.4, "ωB97M-V in C-PCM": 65.2}, {"member": "B(OH)F–OSi(OH)₃", "note": "Associative. Its record lists a doubt.", "ωB97M-V": 97.8, "PBE0-D3(BJ)": 92.3, "r²SCAN-D4": 90.1, "LC-ωPBE-D3(BJ)": 98.7, "CCSD(T)": 97.8, "ωB97M-V in C-PCM": 104.3}], "agreement": {"margin": 4.0, "all methods": {"on_each_member's_sign": {"agree": 2, "disagree": 0}, "on_each_pair's_order": {"agree": 1, "disagree": 0}}, "PBE0-D3(BJ) against ωB97M-V": {"on_each_member's_sign": {"agree": 2, "disagree": 0}, "on_each_pair's_order": {"agree": 1, "disagree": 0}, "mean_difference": -2.0, "mean_absolute_difference_as_percent_of_the_mean_size": 4.3, "mean_absolute_difference_in_changes_between_members_as_percent_of_their_mean_size": 20.5}, "r²SCAN-D4 against ωB97M-V": {"on_each_member's_sign": {"agree": 2, "disagree": 0}, "on_each_pair's_order": {"agree": 1, "disagree": 0}, "mean_difference": -6.4, "mean_absolute_difference_as_percent_of_the_mean_size": 7.9, "mean_absolute_difference_in_changes_between_members_as_percent_of_their_mean_size": 7.6}, "LC-ωPBE-D3(BJ) against ωB97M-V": {"on_each_member's_sign": {"agree": 2, "disagree": 0}, "on_each_pair's_order": {"agree": 1, "disagree": 0}, "mean_difference": 6.0, "mean_absolute_difference_as_percent_of_the_mean_size": 7.4, "mean_absolute_difference_in_changes_between_members_as_percent_of_their_mean_size": 29.8}, "CCSD(T) against ωB97M-V": {"on_each_member's_sign": {"agree": 2, "disagree": 0}, "on_each_pair's_order": {"agree": 1, "disagree": 0}, "mean_difference": 2.4, "mean_absolute_difference_as_percent_of_the_mean_size": 3.0, "mean_absolute_difference_in_changes_between_members_as_percent_of_their_mean_size": 14.0}, "ωB97M-V in C-PCM against ωB97M-V": {"on_each_member's_sign": {"agree": 2, "disagree": 0}, "on_each_pair's_order": {"agree": 1, "disagree": 0}, "mean_difference": 4.05, "mean_absolute_difference_as_percent_of_the_mean_size": 5.0, "mean_absolute_difference_in_changes_between_members_as_percent_of_their_mean_size": 14.3}}}, {"quantity": "the path's highest free energy above the separate reactants at 25 °C, in kJ/mol", "methods_and_checks": ["Each cluster is a free molecule, whose name gives the bond that breaks after a dash, or as atoms 1 and 2 of its SMILES, and one step's rate isn't a film's etch rate. The functionals' values are def2-TZVPD single points by PySCF 2.15.1, in SMD water unless another continuum is named, on B3LYP-D4's structures, which a learned potential proposed, and with B3LYP-D4's vibrations. Any CCSD(T) is Psi4 1.11's DLPNO, with MP2's correction to the basis limit and ωB97M-V's solvation. The separate reactants are the cluster alone, and the etchant with its waters, each at 1 mol/L but for water, which is pure. Every method's barrier is along the path whose top is the lowest found by ωB97M-V, though it may start from a minimum beside that path, and every method's highest free energy is on that same path, which needn't be the lowest by the other methods. These calculations missed their check against measurements. ωB97M-V's barriers are 13 kJ/mol (17%) off on average for molecules in water, and order 49 of 53 clearly different pairs rightly, but its differences are about as far off as the measured ones are large. Against films' etch rates it's 27 kJ/mol (30%) off for Si, Ge and their compounds, and 44 (54%) too low for metals' oxides. It orders only 24 of 35 clear pairs of films rightly, and wrongly makes nitride faster than silica in dilute HF, and Ge slower than Si in H₂O₂."], "members": [{"member": "B(OH)₂–OSi(OH)₃", "ωB97M-V": 63.3, "PBE0-D3(BJ)": 64.9, "r²SCAN-D4": 53.9, "LC-ωPBE-D3(BJ)": 74.7, "CCSD(T)": 68.4, "ωB97M-V in C-PCM": 55.1}, {"member": "B(OH)F–OSi(OH)₃", "ωB97M-V": 63.0, "PBE0-D3(BJ)": 60.9, "r²SCAN-D4": 53.1, "LC-ωPBE-D3(BJ)": 70.9, "CCSD(T)": 65.0, "ωB97M-V in C-PCM": 62.7}], "agreement": {"margin": 4.0, "all methods": {"on_each_member's_sign": {"agree": 2, "disagree": 0}, "on_each_pair's_order": {"agree": 0, "disagree": 0, "too_close_to_tell": 1}}, "PBE0-D3(BJ) against ωB97M-V": {"on_each_member's_sign": {"agree": 2, "disagree": 0}, "on_each_pair's_order": {"agree": 0, "disagree": 0, "too_close_to_tell": 1}, "mean_difference": -0.25, "mean_absolute_difference_as_percent_of_the_mean_size": 2.9, "mean_absolute_difference_in_changes_between_members_as_percent_of_their_mean_size": null}, "r²SCAN-D4 against ωB97M-V": {"on_each_member's_sign": {"agree": 2, "disagree": 0}, "on_each_pair's_order": {"agree": 0, "disagree": 0, "too_close_to_tell": 1}, "mean_difference": -9.65, "mean_absolute_difference_as_percent_of_the_mean_size": 15.3, "mean_absolute_difference_in_changes_between_members_as_percent_of_their_mean_size": null}, "LC-ωPBE-D3(BJ) against ωB97M-V": {"on_each_member's_sign": {"agree": 2, "disagree": 0}, "on_each_pair's_order": {"agree": 0, "disagree": 0, "too_close_to_tell": 1}, "mean_difference": 9.65, "mean_absolute_difference_as_percent_of_the_mean_size": 15.3, "mean_absolute_difference_in_changes_between_members_as_percent_of_their_mean_size": null}, "CCSD(T) against ωB97M-V": {"on_each_member's_sign": {"agree": 2, "disagree": 0}, "on_each_pair's_order": {"agree": 0, "disagree": 0, "too_close_to_tell": 1}, "mean_difference": 3.55, "mean_absolute_difference_as_percent_of_the_mean_size": 5.6, "mean_absolute_difference_in_changes_between_members_as_percent_of_their_mean_size": null}, "ωB97M-V in C-PCM against ωB97M-V": {"on_each_member's_sign": {"agree": 2, "disagree": 0}, "on_each_pair's_order": {"agree": 0, "disagree": 0, "too_close_to_tell": 1}, "mean_difference": -4.25, "mean_absolute_difference_as_percent_of_the_mean_size": 6.7, "mean_absolute_difference_in_changes_between_members_as_percent_of_their_mean_size": null}}}]}